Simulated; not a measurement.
{"formula": "Ba3Gd(BO3)3", "space_group": "R-3", "property": "magnetic ordering temperature, exchange couplings and magnons", "method": {"name": "r²SCAN fit to collinear orders' energies, with a classical Monte Carlo", "program": "The DFT code and UppASD 6.0.2", "known_error": "Our tests had too few crystals with such spins to give its error."}, "notes": ["These values belong to the calculated collinear order, which may well not be the real one, and another order would have others.", "The couplings are from the energies of collinear orders, with the relaxed crystal held. 10 runs were made, in cells of up to 64 atoms. The k-meshes have 12 to 27 points.", "The model leaves out anisotropy, which can hold a collinear order against a small gain.", "The Curie–Weiss temperature is much rougher than an ordering temperature, and can have the wrong sign where couplings compete.", "A coupling's neighbours are the number of such pairs that an atom of its first site has, on average.", "With the same couplings, quantum spins S would have mean-field and Curie–Weiss temperatures (S + 1)/S times as large as these classical ones.", "The model leaves out the spins' dipolar energy, which matters where they order at a few kelvin.", "An element's sites are numbered as they come in the structure.", "The remaining notes are on the crystal's structure and ground state.", "The gap in r²SCAN is typically 20 to 30% too narrow, by our tests.", "r²SCAN can choose the wrong magnetic order, or give one to a crystal that really has none."], "caution": "Some of these results are doubtful; see the notes after them.", "structure": {"cell": {"a": 12.946, "c": 9.634}, "sites": [["Ba", "18f", 0.0403, 0.4679, 0.3092], ["Gd", "3a", 0, 0, 0], ["Gd", "3b", 0, 0, 0.5], ["B", "18f", 0.0576, 0.1956, 0.2361], ["O", "18f", 0.0067, 0.2591, 0.1875], ["O", "18f", 0.0409, 0.8815, 0.1475], ["O", "18f", 0.0532, 0.1694, 0.3766]], "relaxed_in": "r²SCAN", "starting_structure": "a guess, made by putting other elements into another crystal's structure, and relaxing or resizing it with learned potentials"}, "values": {"curie_temperature_K": null, "mean_field_temperature_K": null, "curie_weiss_temperature_K": -0.23, "model_keeps_the_order": false, "magnon_bandwidth_meV": null, "mean_spins_with_what_they_induce_μB": {"Gd1": 7.0, "Gd2": 7.0}, "chief_couplings": [{"pair": "Gd1–Gd2", "distance_Å": 4.82, "neighbours": 2, "J_meV": -0.03}, {"pair": "Gd1–Gd1", "distance_Å": 8.13, "neighbours": 6, "J_meV": 0.0}, {"pair": "Gd2–Gd2", "distance_Å": 8.13, "neighbours": 6, "J_meV": 0.0}]}, "ground_state": {"method": "r²SCAN", "program": "dft", "energy_above_hull_meV_per_atom": 0, "magnetic_order": "ferromagnetic", "kind_of_order_is_decided_in_this_method": false}, "notes_on_the_results": {"notes": ["They are fitted to E = −Σ J e·e over pairs of unit vectors, so a positive J favours parallel spins. There are 4 couplings, out to 8.1 Å, which take in those of longer bonds. Of the couplings, 1 is too small to tell from none, and taken as none. The fit misses the energies by 0.00 meV per spin, where those energies span 0.06 meV per spin. One of the orders lies 0.06 meV per spin below the calculated order.", "All of one atom's couplings add up to: Gd1 −0.06, Gd2 −0.06 meV.", "Cooled in UppASD, the model ends in another collinear order, 0.06 meV per spin below this order. In that state the Gd1–Gd2 pairs at 4.82 Å that are parallel in this order have a mean cosine of −1.00.", "In a classical Monte Carlo (UppASD) the cooled state orders at 0.05 K, against 0.24 K in mean field. Since that state isn't the collinear order that was calculated, neither of its temperatures is given as a value. Its couplings of over a twentieth of the strongest join the spins only into chains. The Monte Carlo's figure then rests on what little holds the order together, and on the shape of the sample that was simulated, so it isn't given as a value. Whether and where the real crystal orders would also depend on quantum fluctuations and on the anisotropy, which is left out.", "The remaining notes are on the crystal's structure and ground state.", "The magnetic order is undecided, since the lowest states are too close to rank with confidence."]}, "run_times": {"this_property": ["r²SCAN single point, 10 runs (spin-polarised): from 9 s (32 atoms, 3×3×3 k-mesh) to 53 s (64 atoms, 3×3×3 k-mesh) on 16 vCPUs, summing to 4.7 min.", "UppASD, classical Heisenberg Monte Carlo temperature scan with the model's ground state (2 spins and 8 couplings per cell, supercells of some thousands of spins): 26 s on 16 vCPUs (AMD EPYC).", "Together these used 82 vCPU-minutes."]}}